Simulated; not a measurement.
{"property": "segregation of a dopant, solute or vacancy to a planar fault", "host": "TiN", "host_structure": "rock-salt", "fault": "top of the slip by 1/2[1 -1 0] on (1 1 0)", "guest": "V on a site of Ti", "series": ["Guests on sites of Ti at the top of the slip by 1/2[1 -1 0] on (1 1 0) in rock-salt TiN"], "definition": "A segregation energy is that of the cell with the guest at a site, less that with it at the reference, 11.4 Å from the fault's middle. A negative one means that the fault binds the guest. The crystal has slipped by 0.50 of the vector, where its energy is highest, so a negative one lowers the barrier to slip.", "method": "r²SCAN, with plane waves and PAW, in a fixed periodic cell of 120 sites, in which the faults lie 23 Å apart and the guest 7.3 Å from its images. The learned potential PET-MAD, which knows no charge, relaxed 15 starts, with the guest or its neighbours pushed off each site. r²SCAN relaxed every atom, from each ideal site, keeping each start's symmetry, with each atomic plane's centre held sideways. The plane waves faded out smoothly about a cutoff of 510 eV, with Gaussian smearing of 0.2 eV, and energies are taken to zero width. It was relaxed on 4×4×1 k-points, and its energy is on 10×10×2. The DFT code's search for lower electronic states ran on each final structure, on the coarser mesh, and included magnetic ones. PBEsol and RPBE repeated the main sites as single points on r²SCAN's structures, at 480 and 480 eV. The structures were scaled by 0.993 for PBEsol and 1.010 for RPBE, which brings the pure host to that functional's own volume. There is no spin–orbit coupling, and no vibration or temperature. Neighbours are listed out to 2.58 Å, or to 1.22 times the nearest one's distance if that is more.", "known_errors": "These segregation energies haven't been checked against measurements. Wider or longer cells, or denser k-meshes, moved the energies of ten substitutional solutes in nonmagnetic elemental metals by 0.005 eV (5%) on average, and at most by 0.02. Larger cells weren't tried in compounds. A search with three times the starts and no symmetry changed one of 13 cases drawn at random, none of them an interstitial, by over 0.01 eV. That was Ni in TiN, by 0.06, which can leave its site in several directions. A metal's expansion is an estimate, corrected by the finer mesh's stress and a guessed stiffness, and can differ by 0.05 Å from its relaxed structure's.", "doubts": ["Some of these results are doubtful; see the notes after them."], "segregation_energy_on_the_site_nearest_the_fault's_middle_eV": {"r2SCAN": -0.091, "PBEsol": -0.279, "RPBE": -0.238}, "agreement": "The methods agree on the sign. They span 0.188, or 93% of their mean size.", "sites": [{"height_ang": 1.0, "segregation_energy_eV": {"r2SCAN": -0.091, "PBEsol": -0.279, "RPBE": -0.238}, "r2SCAN": {"without_the_guest": {"neighbours_ang": "1 N at 1.997, 2 N at 2.047, 2 N at 2.116", "bader_charge_e": 1.76}, "neighbours_ang": "1 N at 1.980, 2 N at 2.042, 2 N at 2.127", "move_off_the_site_ang": 0.0, "bader_charge_e": 1.5, "moment_muB": 1.19, "segregation_on_the_coarser_mesh_eV": -0.088}}, {"height_ang": 2.41, "segregation_energy_eV": {"r2SCAN": -0.038, "PBEsol": -0.062, "RPBE": -0.062}, "r2SCAN": {"without_the_guest": {"neighbours_ang": "2 N at 2.065, 2 N at 2.116, 2 N at 2.128", "bader_charge_e": 1.86}, "neighbours_ang": "2 N at 2.079, 2 N at 2.111, 2 N at 2.130", "move_off_the_site_ang": 0.01, "bader_charge_e": 1.6, "moment_muB": 1.48, "segregation_on_the_coarser_mesh_eV": -0.031}}, {"height_ang": 3.91, "segregation_energy_eV": {"r2SCAN": 0.05}, "r2SCAN": {"without_the_guest": {"neighbours_ang": "2 N at 2.116, 4 N at 2.124", "bader_charge_e": 1.81}, "neighbours_ang": "4 N at 2.122, 2 N at 2.131", "move_off_the_site_ang": 0.01, "bader_charge_e": 1.57, "moment_muB": 1.44, "segregation_on_the_coarser_mesh_eV": 0.051}}, {"height_ang": 9.9, "segregation_energy_eV": {"r2SCAN": 0.014}, "r2SCAN": {"without_the_guest": {"neighbours_ang": "6 N at 2.116", "bader_charge_e": 1.83}, "neighbours_ang": "6 N at 2.121", "move_off_the_site_ang": 0.0, "bader_charge_e": 1.58, "moment_muB": 1.52, "segregation_on_the_coarser_mesh_eV": 0.022}}, {"height_ang": 11.39, "role": "the reference", "stands_at_eV": 0.0, "r2SCAN": {"without_the_guest": {"neighbours_ang": "6 N at 2.116", "bader_charge_e": 1.83}, "neighbours_ang": "6 N at 2.121", "move_off_the_site_ang": 0.0, "bader_charge_e": 1.58, "moment_muB": 1.53}}], "relaxation_volume_at_the_reference_from_the_cell's_pressure_r2SCAN_ang3": -0.8, "clean_fault_r2SCAN": {"energy_mJ_per_m2": 1446, "expansion_along_the_normal_ang": 0.37, "volume_for_each_site_ang3": 9.63}, "perfect_crystal_r2SCAN": {"space_group": "Fm-3m (225)", "unstrained_cell_to_which_the_indices_refer": {"a_ang": 4.232, "b_ang": 4.232, "c_ang": 4.232, "alpha": 90.0, "beta": 90.0, "gamma": 90.0}, "bulk_modulus_at_fixed_shape_and_sites_GPa": 296}, "structures_r2SCAN": {"about": "The atoms are those nearest the guest, in Å from it, with z along the fault's normal.", "cell_ang": [[5.985, -4.232, 0.0], [5.985, 4.232, 0.0], [0.0, -2.116, 22.804]], "at_a_height_of_1.0_ang": ["V 0.000 0.000 0.000", "N 0.000 -0.001 -1.980", "N -1.491 -0.001 1.396", "N 1.491 -0.001 1.396", "N 0.000 2.127 -0.014", "N 0.000 -2.128 -0.015", "Ti 0.000 -0.001 2.883", "Ti 0.000 2.085 -1.995", "Ti 0.000 -2.086 -1.995", "Ti -1.493 2.103 1.397", "Ti 1.493 2.103 1.397", "Ti -1.493 -2.105 1.396", "Ti 1.493 -2.105 1.396", "Ti 2.971 -0.001 0.001", "Ti -2.971 -0.001 0.001", "N 0.000 2.114 2.913", "N 2.993 -0.001 -1.999", "N -2.993 -0.001 -1.999", "N 0.000 -2.115 2.913", "N 2.992 2.116 -0.021", "N -2.992 2.116 -0.021", "Ti -1.499 -0.001 -3.421", "Ti 1.499 -0.001 -3.421"], "at_the_reference": ["V 0.000 0.000 0.000", "N 0.000 -2.119 0.000", "N 0.000 2.119 0.000", "N 1.502 0.000 -1.499", "N -1.502 0.000 1.499", "N 1.502 0.000 1.499", "N -1.502 0.000 -1.499", "Ti 1.495 -2.111 1.490", "Ti 1.495 -2.111 -1.490", "Ti -1.495 2.111 1.490", "Ti -1.495 2.111 -1.490", "Ti 2.985 0.000 0.000", "Ti 1.495 2.111 1.490", "Ti 1.495 2.111 -1.490", "Ti -1.495 -2.111 1.490", "Ti -1.495 -2.111 -1.490", "Ti -2.985 0.000 0.000", "Ti 0.000 0.000 -2.987", "Ti 0.000 0.000 2.987", "N 0.000 -2.115 2.989", "N 0.000 -2.115 -2.989", "N 0.000 2.115 2.989", "N 0.000 2.115 -2.989", "N -2.993 2.116 0.000", "N 2.993 2.116 0.000"]}, "notes_on_the_results": {"doubts": ["In PBEsol the largest moments at the main sites are 0, 0 and 0 μB, unlike r²SCAN's, so its energies are of another magnetic state.", "In RPBE the largest moments at the main sites are 0.97, 0 and 0.96 μB, unlike r²SCAN's, so its energies are of another magnetic state."]}, "run_times": ["r²SCAN relaxation of the perfect crystal, in the DFT code (2 atoms): 21 s on 8 vCPUs (AMD EPYC).", "r²SCAN single points of the perfect crystal, in the DFT code (30 atoms): 442 s on 8 vCPUs (AMD EPYC).", "r²SCAN relaxations and single points along a slip, in the DFT code, 6 runs (30 atoms): 153 to 212 s each on 16 vCPUs (AMD EPYC).", "a search of a guest's sites and forms on the learned potential PET-MAD (120 atoms): 55 s on 16 vCPUs (AMD EPYC).", "r²SCAN runs of the wide cell without a guest, in the DFT code, 2 runs (120 atoms): 248 to 891 s each on 16 vCPUs (AMD EPYC, AMD EPYC 9755).", "r²SCAN relaxation and single point of a guest at one site, in the DFT code (120 atoms): 793 s on 32 vCPUs (Intel Xeon).", "r²SCAN relaxation and single point of a guest at one site, in the DFT code, 3 runs (120 atoms): 46 to 52 s each on one H100.", "r²SCAN relaxation and single point of a guest at one site, in the DFT code (120 atoms): 1,099 s on 16 vCPUs (Intel Xeon).", "PBEsol search for the perfect crystal's volume, in the DFT code (2 atoms): 8 s on 8 vCPUs (AMD EPYC).", "PBEsol single points on r²SCAN's structures, in the DFT code (120 atoms): 691 s on 16 vCPUs (AMD EPYC 9755).", "PBEsol single points on r²SCAN's structures, in the DFT code, 2 runs (120 atoms): 27 to 43 s each on one H100.", "RPBE search for the perfect crystal's volume, in the DFT code (2 atoms): 6 s on 8 vCPUs (AMD EPYC).", "RPBE single points on r²SCAN's structures, in the DFT code, 3 runs (120 atoms): 880 to 1,535 s each on 16 vCPUs (AMD EPYC, Intel Xeon, Intel Xeon 6975P-C)."]}